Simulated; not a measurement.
{"material": "F-43m NdPdBi(110) on C2/m BiSe₂(100)", "family": "junctions of semiconductors and insulators", "design": {"substrate": "BiSe2", "film": "NdPdBi", "fit": 1}, "method": "One abrupt interface between two stoichiometric slabs in vacuum, at 0 K, with the film strained to the substrate. Indices are on the axes of each space group's standard setting. Each crystal was relaxed beforehand in r²SCAN+rVV10 in VASP. The learned potential PET-MAD ranked its faces and endings, and with D3 chose the arrangement, and but for magnetic metals and some other magnets set the film's thinning and inner displacements and each slab's far face, which DFT holds as they are. r²SCAN+rVV10 in our DFT code (PAW, 480 eV, dipole correction) relaxed up to 6 Å on each side of the interface, and the same atoms of each slab alone, for up to three pairs of endings. The values are those of the pair with the highest work of separation less the cost of its two cuts, which is the potential's less what the bare slabs gain in DFT. Band edges are those of the unstrained bulk crystals in HSE06, plus any spin–orbit shift, lined up by the atoms' potentials in each slab's middle, and followed to the interface along any field there. The spin–orbit shifts of BiSe₂ and NdPdBi are HSE06's own, on that build. They're how far the whole zone's edges move, against the mean potential, when the coupling is turned on.", "check_against_measurements": {"summary": "The valence offsets were compared with published measurements on 103 pairs, whatever face was measured, and the conduction offsets on 40, many of them derived from measured gaps. They were 0.91 and 0.93 eV off (root mean square). Half of the valence offsets were within 0.38 eV, but 19 missed by over 1 eV, and the worst by 3.9 eV. Sorted afterwards, those with a face that is said to be made neutral by a partly filled plane, or with a warning of a field, did no better than predicting no change, and those with a gap of over 6 eV were about 1.2 eV off. The work and the dipole are unchecked. About a fifth of the library was added after this comparison: most of its magnets, ordered alloys and semimetals, every crystal of over 24 atoms, and those with Pr, Nd or a noble gas.", "properties": {"valence offset": {"bar": "missed, with a mean error in a change of 0.92 eV, against a bar of 0.35 and 1.76 for predicting no change", "least_change_taken_as_resolved": "0.95 eV"}, "conduction offset": {"bar": "missed, with a mean error in a change of 0.70 eV, against a bar of 0.35 and 1.42 for predicting no change", "least_change_taken_as_resolved": "0.95 eV"}}}, "known_limit": "Our DFT code often warns that a k-mesh, which is shifted off Γ, lacks the crystal's symmetry. For 107 bulk crystals with that warning, the HSE06 gaps were within 0.1 eV of VASP's. Its effect on the slabs is untested.", "warnings": ["The 4f electrons of Nd are held in the core, as for a trivalent atom, by pslibrary's PAW files with an added f projector that was set by agreement with VASP.", "In real NdPdBi, 4f levels can lie inside this gap, which may then be narrower, and neither code has them.", "Nothing tests how far the two crystals would react in time, or whether this interface could be grown. Other faces, endings or oxygen contents can give very different values."], "caution": "Some of these results are doubtful; see the notes after them.", "substrate": {"formula": "BiSe2", "space_group": "C2/m", "lattice_lengths_A": [16.756, 4.162, 12.138], "face": "(100)", "cells_in_the_ending": 1, "outer_planes_before_relaxing": "BiSe, Se at 0.7 Å, Bi at 1.3 Å, Se at 1.7 Å", "on_the_relaxed_bare_face": "each element's outermost atom lies at a depth of 0.0 Å for Se and 0.9 Å for Bi", "hse06_gap_eV": 0.7, "r2scan_rvv10_gap_without_spin_orbit_coupling_eV": 1.05, "spin_orbit_coupling_included": true, "bare_ionisation_energy_eV": 5.89, "bare_electron_affinity_eV": 5.19}, "film": {"formula": "NdPdBi", "space_group": "F-43m", "lattice_lengths_A": [6.797, 6.797, 6.797], "face": "(110)", "cells_in_the_ending": 1, "outer_planes_before_relaxing": "NdPdBi, NdPdBi at 2.4 Å", "on_the_relaxed_bare_face": "each element's outermost atom lies at a depth of 0.0 Å for Bi, 0.2 Å for Nd and 0.3 Å for Pd", "note": "The lattice lengths are the unstrained crystal's, and the bare levels the strained film's.", "hse06_gap_eV": 0.15, "r2scan_rvv10_gap_without_spin_orbit_coupling_eV": 0.22, "spin_orbit_coupling_included": true, "bare_ionisation_energy_eV": 3.47, "bare_electron_affinity_eV": 3.31}, "fit": "3 cells of NdPdBi(110) on 2 of BiSe₂(100), with [1-1-2] along [010], in 101.0 Å² and 186 atoms; the film is strained by +3.1% and +0.0% in the plane and −1.4% along its normal", "values": {"valence_offset_eV": 0.7, "conduction_offset_eV": 0.15, "work_of_separation_J_per_m2": 1.62, "shortest_distance_across_A": 2.63, "interface_dipole_eV": -1.72, "alignment": "a broken gap (type III), with the lower conduction edge in BiSe₂ and the higher valence edge in NdPdBi"}, "standard_errors": {}, "definitions": {"valence_offset_eV": "The film's valence edge less the substrate's.", "conduction_offset_eV": "The film's conduction edge less the substrate's.", "work_of_separation_J_per_m2": "The energy to part the interface into two relaxed slabs, with the film still strained.", "shortest_distance_across_A": "The shortest distance between an atom of the substrate and one of the film.", "interface_dipole_eV": "How far joining raises the film's levels against the substrate's, from where a common vacuum level puts them."}, "search": ["the learned potential PET-MAD, with D3's dispersion, relaxed 32 placings, and has a work of separation of 1.67 J/m² for this one", "BiSe₂ ends, before relaxing and in one cell of its face, in BiSe, Se at 0.7 Å, Bi at 1.3 Å, Se at 1.7 Å", "NdPdBi ends, before relaxing and in one cell of its face, in NdPdBi, NdPdBi at 2.4 Å", "the potential has no spin, and was given La in place of Nd"], "other_endings": [], "bonding": "shortest distance across 2.63 Å (Pd–Se, the film's atom first); contacts within 1.17 times their covalent radii and 0.7 Å of both atoms' shortest: Pd–Se 4.0 per nm² at 2.63–2.73 Å, Bi–Se 2.0 per nm² at 2.69–2.73 Å, Pd–Bi 2.0 per nm² at 2.79–3.16 Å, Nd–Se 9.9 per nm² at 2.82–3.25 Å, Bi–Bi 1.0 per nm² at 3.24 Å", "structure": {"cell_A": [[8.324, 0.0, 0.0], [0.0, 12.138, 0.0], [0.0, 0.0, 64.0]], "symbols": "Se Bi Se Bi Se Se Se Se Bi Se Bi Se Se Bi Se Bi Se Se Se Se Bi Se Bi Se Se Bi Se Bi Se Se Se Se Bi Se Bi Se Se Bi Se Bi Se Se Se Se Bi Se Bi Se Se Bi Se Bi Se Se Se Se Bi Se Bi Se Se Bi Se Bi Se Se Se Se Bi Se Bi Se Se Bi Se Bi Se Se Se Se Bi Se Bi Se Se Bi Se Bi Se Se Se Se Bi Se Bi Se Nd Pd Bi Nd Pd Bi Nd Pd Bi Nd Pd Bi Nd Pd Bi Nd Pd Bi Nd Pd Bi Nd Pd Bi Nd Pd Bi Nd Pd Bi Nd Pd Bi Nd Pd Bi Nd Pd Bi Nd Pd Bi Nd Pd Bi Nd Pd Bi Nd Pd Bi Nd Pd Bi Nd Pd Bi Nd Pd Bi Nd Pd Bi Nd Pd Bi Nd Pd Bi Nd Pd Bi Nd Pd Bi Nd Pd Bi Nd Pd Bi Nd Pd Bi Nd Pd Bi Nd Pd Bi", "substrate_atoms": 96, "positions_from_the_learned_potential_A": [[0.02, 0.5, 7.22], [1.55, 4.27, 7.96], [2.45, 6.6, 8.43], [2.11, 12.07, 9.01], [4.18, 9.94, 9.18], [7.75, 4.07, 9.83], [4.18, 1.92, 10.82], [0.01, 8.91, 11.33], [2.1, 6.9, 11.71], [2.04, 11.71, 12.41], [2.08, 2.25, 12.95], [0.0, 5.17, 13.1], [2.08, 8.13, 14.18], [4.16, 11.06, 14.33], [0.0, 1.59, 14.91], [0.0, 6.49, 15.49], [2.08, 4.43, 15.83], [2.08, 11.27, 16.49], [2.08, 9.09, 17.45], [2.08, 3.79, 18.11], [0.0, 1.73, 18.45], [4.16, 6.63, 19.04], [0.0, 9.29, 19.61], [2.08, 0.08, 19.76], [0.0, 3.04, 20.84], [2.08, 5.97, 20.99], [2.08, 8.64, 21.56], [2.08, 1.4, 22.15], [4.16, 11.47, 22.49], [0.0, 6.18, 23.14], [4.16, 4.0, 24.11], [0.0, 10.84, 24.76], [2.08, 8.78, 25.1], [2.08, 1.54, 25.69], [2.08, 4.2, 26.26], [0.0, 7.13, 26.41], [2.08, 10.09, 27.49], [4.16, 0.88, 27.65], [8.27, 3.54, 28.26], [8.31, 8.33, 28.83], [2.1, 6.71, 29.92], [2.16, 1.01, 29.84], [0.22, 0.2, 32.03], [0.85, 7.37, 32.85], [6.92, 5.82, 32.16], [2.61, 9.5, 34.37], [4.72, 1.68, 33.2], [1.21, 3.63, 33.34], [4.18, 0.5, 7.22], [5.72, 4.27, 7.96], [6.61, 6.6, 8.43], [6.27, 12.07, 9.01], [0.02, 9.94, 9.18], [3.59, 4.07, 9.83], [0.01, 1.92, 10.82], [4.17, 8.91, 11.33], [6.26, 6.9, 11.71], [6.21, 11.71, 12.41], [6.24, 2.25, 12.95], [4.16, 5.17, 13.1], [6.24, 8.13, 14.18], [8.32, 11.06, 14.33], [4.16, 1.59, 14.91], [4.16, 6.49, 15.49], [6.24, 4.43, 15.83], [6.24, 11.27, 16.49], [6.24, 9.09, 17.45], [6.24, 3.79, 18.11], [4.16, 1.73, 18.45], [8.32, 6.63, 19.04], [4.16, 9.29, 19.61], [6.24, 0.08, 19.76], [4.16, 3.04, 20.84], [6.24, 5.97, 20.99], [6.24, 8.64, 21.56], [6.24, 1.4, 22.15], [8.32, 11.47, 22.49], [4.16, 6.18, 23.14], [8.32, 4.0, 24.11], [4.16, 10.84, 24.76], [6.24, 8.78, 25.1], [6.24, 1.54, 25.69], [6.24, 4.2, 26.26], [4.16, 7.13, 26.41], [6.24, 10.09, 27.49], [8.32, 0.88, 27.65], [4.11, 3.6, 28.19], [4.16, 8.43, 28.79], [6.33, 6.46, 29.54], [6.1, 1.02, 29.76], [5.49, 11.0, 30.52], [5.01, 7.53, 33.07], [2.17, 3.91, 30.49], [7.15, 11.21, 33.54], [2.98, 11.33, 31.74], [4.44, 4.14, 31.97], [7.27, 5.46, 56.67], [1.72, 6.49, 56.51], [4.49, 7.52, 56.78], [3.09, 5.47, 54.36], [5.87, 6.5, 54.31], [0.29, 7.54, 54.3], [7.26, 5.47, 51.9], [7.25, 2.46, 51.9], [4.47, 7.52, 51.9], [3.1, 5.47, 49.53], [5.87, 6.5, 49.54], [5.86, 3.47, 49.53], [7.26, 5.47, 47.16], [7.25, 2.46, 47.17], [4.47, 7.52, 47.16], [3.1, 5.47, 44.79], [5.87, 6.5, 44.8], [5.86, 3.47, 44.79], [7.26, 5.47, 42.42], [7.25, 2.46, 42.43], [4.47, 7.52, 42.42], [3.1, 5.47, 40.05], [5.87, 6.5, 40.06], [5.86, 3.47, 40.05], [7.29, 5.42, 37.7], [7.32, 2.4, 37.63], [4.48, 7.44, 37.65], [2.93, 5.74, 34.43], [5.79, 6.49, 35.36], [5.72, 3.64, 35.44], [1.72, 9.5, 56.67], [4.49, 10.53, 56.51], [7.26, 11.56, 56.78], [5.86, 9.51, 54.36], [0.32, 10.55, 54.31], [3.06, 11.58, 54.3], [1.71, 9.51, 51.9], [1.7, 6.5, 51.9], [7.25, 11.57, 51.9], [5.87, 9.51, 49.53], [0.32, 10.55, 49.54], [0.31, 7.52, 49.53], [1.71, 9.51, 47.16], [1.7, 6.5, 47.17], [7.25, 11.57, 47.16], [5.87, 9.51, 44.79], [0.32, 10.55, 44.8], [0.31, 7.52, 44.79], [1.71, 9.51, 42.42], [1.7, 6.5, 42.43], [7.25, 11.57, 42.42], [5.87, 9.51, 40.05], [0.32, 10.55, 40.06], [0.31, 7.52, 40.05], [1.8, 9.43, 37.69], [1.8, 6.39, 37.4], [7.27, 11.56, 37.67], [5.52, 9.58, 35.17], [0.35, 10.45, 35.49], [0.01, 7.59, 35.43], [4.5, 1.41, 56.67], [7.27, 2.44, 56.51], [1.71, 3.47, 56.78], [0.31, 1.42, 54.36], [3.1, 2.45, 54.31], [5.84, 3.49, 54.3], [4.48, 1.42, 51.9], [4.48, 10.55, 51.9], [1.7, 3.47, 51.9], [0.32, 1.42, 49.53], [3.09, 2.46, 49.54], [3.09, 11.57, 49.53], [4.48, 1.42, 47.16], [4.48, 10.55, 47.17], [1.7, 3.47, 47.16], [0.32, 1.42, 44.79], [3.09, 2.46, 44.8], [3.09, 11.57, 44.79], [4.48, 1.42, 42.42], [4.48, 10.55, 42.43], [1.7, 3.47, 42.42], [0.32, 1.42, 40.05], [3.09, 2.46, 40.06], [3.09, 11.57, 40.05], [4.51, 1.53, 37.68], [4.52, 10.66, 37.75], [1.71, 3.46, 37.56], [8.28, 1.49, 34.79], [2.99, 2.64, 35.12], [2.85, 11.95, 35.59]], "relaxed_positions_A": [[0.02, 0.5, 7.22], [1.55, 4.27, 7.96], [2.45, 6.6, 8.43], [2.11, 12.07, 9.01], [4.18, 9.94, 9.18], [7.75, 4.07, 9.83], [4.18, 1.92, 10.82], [0.01, 8.91, 11.33], [2.1, 6.9, 11.71], [2.04, 11.71, 12.41], [2.08, 2.25, 12.95], [0.0, 5.17, 13.1], [2.08, 8.13, 14.18], [4.16, 11.06, 14.33], [0.0, 1.59, 14.91], [0.0, 6.49, 15.49], [2.08, 4.43, 15.83], [2.08, 11.27, 16.49], [2.08, 9.09, 17.45], [2.08, 3.79, 18.11], [0.0, 1.73, 18.45], [4.16, 6.63, 19.04], [0.0, 9.29, 19.61], [2.08, 0.08, 19.76], [0.0, 3.04, 20.84], [2.08, 5.97, 20.99], [2.08, 8.64, 21.56], [2.08, 1.4, 22.15], [4.16, 11.47, 22.49], [0.0, 6.18, 23.14], [4.16, 4.0, 24.11], [0.0, 10.84, 24.76], [2.08, 8.78, 25.1], [2.08, 1.54, 25.69], [2.08, 4.2, 26.26], [0.0, 7.13, 26.41], [2.08, 10.09, 27.49], [4.16, 0.88, 27.65], [8.26, 3.56, 28.24], [8.31, 8.3, 28.85], [2.12, 6.72, 29.86], [2.1, 1.09, 29.75], [0.15, 0.35, 32.16], [0.96, 7.35, 32.88], [6.91, 5.87, 32.33], [2.64, 9.7, 34.26], [4.69, 1.6, 32.99], [1.31, 3.64, 33.41], [4.18, 0.5, 7.22], [5.72, 4.27, 7.96], [6.61, 6.6, 8.43], [6.27, 12.07, 9.01], [0.02, 9.94, 9.18], [3.59, 4.07, 9.83], [0.01, 1.92, 10.82], [4.17, 8.91, 11.33], [6.26, 6.9, 11.71], [6.21, 11.71, 12.41], [6.24, 2.25, 12.95], [4.16, 5.17, 13.1], [6.24, 8.13, 14.18], [8.32, 11.06, 14.33], [4.16, 1.59, 14.91], [4.16, 6.49, 15.49], [6.24, 4.43, 15.83], [6.24, 11.27, 16.49], [6.24, 9.09, 17.45], [6.24, 3.79, 18.11], [4.16, 1.73, 18.45], [8.32, 6.63, 19.04], [4.16, 9.29, 19.61], [6.24, 0.08, 19.76], [4.16, 3.04, 20.84], [6.24, 5.97, 20.99], [6.24, 8.64, 21.56], [6.24, 1.4, 22.15], [8.32, 11.47, 22.49], [4.16, 6.18, 23.14], [8.32, 4.0, 24.11], [4.16, 10.84, 24.76], [6.24, 8.78, 25.1], [6.24, 1.54, 25.69], [6.24, 4.2, 26.26], [4.16, 7.13, 26.41], [6.24, 10.09, 27.49], [8.32, 0.88, 27.65], [4.13, 3.61, 28.2], [4.22, 8.47, 28.79], [6.34, 6.47, 29.61], [6.06, 0.98, 29.79], [5.51, 10.93, 30.55], [4.92, 7.59, 33.03], [2.14, 3.96, 30.5], [7.01, 11.45, 33.72], [2.88, 11.36, 31.61], [4.43, 4.18, 31.98], [7.32, 5.45, 56.57], [1.76, 6.48, 56.41], [4.54, 7.51, 56.68], [3.13, 5.46, 54.26], [5.92, 6.49, 54.22], [0.33, 7.53, 54.2], [7.3, 5.46, 51.8], [7.3, 2.45, 51.81], [4.52, 7.51, 51.81], [3.14, 5.46, 49.43], [5.91, 6.5, 49.44], [5.91, 3.47, 49.44], [7.3, 5.46, 47.06], [7.3, 2.45, 47.07], [4.52, 7.51, 47.07], [3.14, 5.46, 44.69], [5.91, 6.5, 44.7], [5.91, 3.47, 44.7], [7.3, 5.46, 42.32], [7.3, 2.45, 42.33], [4.52, 7.51, 42.33], [3.14, 5.46, 39.95], [5.91, 6.5, 39.96], [5.91, 3.47, 39.96], [7.32, 5.4, 37.62], [7.33, 2.44, 37.58], [4.5, 7.43, 37.57], [3.0, 5.71, 34.47], [5.88, 6.43, 35.26], [5.79, 3.61, 35.29], [1.77, 9.5, 56.57], [4.54, 10.52, 56.41], [7.31, 11.56, 56.68], [5.91, 9.51, 54.26], [0.37, 10.54, 54.22], [3.11, 11.57, 54.2], [1.76, 9.51, 51.8], [1.75, 6.5, 51.81], [7.29, 11.56, 51.81], [5.92, 9.51, 49.43], [0.36, 10.54, 49.44], [0.36, 7.51, 49.44], [1.76, 9.51, 47.06], [1.75, 6.5, 47.07], [7.29, 11.56, 47.07], [5.92, 9.51, 44.69], [0.36, 10.54, 44.7], [0.36, 7.51, 44.7], [1.76, 9.51, 42.32], [1.75, 6.5, 42.33], [7.29, 11.56, 42.33], [5.92, 9.51, 39.95], [0.36, 10.54, 39.96], [0.36, 7.51, 39.96], [1.86, 9.4, 37.66], [1.76, 6.43, 37.44], [7.3, 11.56, 37.62], [5.53, 9.47, 35.17], [0.36, 10.45, 35.48], [0.06, 7.62, 35.44], [4.54, 1.4, 56.57], [7.31, 2.43, 56.41], [1.76, 3.46, 56.68], [0.36, 1.41, 54.26], [3.14, 2.45, 54.22], [5.88, 3.48, 54.2], [4.53, 1.41, 51.8], [4.53, 10.54, 51.81], [1.75, 3.47, 51.81], [0.37, 1.41, 49.43], [3.14, 2.45, 49.44], [3.13, 11.56, 49.44], [4.53, 1.41, 47.06], [4.53, 10.54, 47.07], [1.75, 3.47, 47.07], [0.37, 1.41, 44.69], [3.14, 2.45, 44.7], [3.13, 11.56, 44.7], [4.53, 1.41, 42.32], [4.53, 10.54, 42.33], [1.75, 3.47, 42.33], [0.37, 1.41, 39.95], [3.14, 2.45, 39.96], [3.13, 11.56, 39.96], [4.6, 1.52, 37.63], [4.55, 10.67, 37.65], [1.78, 3.48, 37.49], [8.36, 1.59, 34.87], [3.13, 2.52, 35.11], [2.77, 11.96, 35.72]], "largest_force_eV_per_A": 0.027}, "notes_on_the_results": {"warnings": ["Spin–orbit coupling may close or invert NdPdBi's gap, so its edges may be out by a few tenths of an eV.", "The gap is broken only by edges that were corrected afterwards, with no charge allowed to follow.", "The joined cell has rearranged, moving an atom of Bi in BiSe₂ by 4.4 Å, and another search could end elsewhere.", "The crystals have begun to react or mix, and the values include that. These atoms have lost at least half of their shortest bonds to their own crystal, and are bonded to the other: 1 Se of BiSe₂ (from Se to Bi) and 1 Se of BiSe₂ (from Se to Pd).", "Alone, the slab of BiSe₂ has rearranged, moving an atom of Se by 2.9 Å. Its bare levels are that slab's, and the work is measured against it.", "The comparison with measurements had no search of the whole zone, and took every spin–orbit shift from r²SCAN, so it doesn't test how the edges of BiSe₂ and NdPdBi are found here."]}, "run_times": ["structure search with the learned potential PET-MAD and D3 (186 atoms): 359 s on 16 vCPUs (AMD EPYC).", "r²SCAN+rVV10 potentials and edges of a bulk crystal in our DFT code, 2 runs (3 to 12 atoms): 4 to 14 s each on 16 vCPUs (AMD EPYC).", "HSE06 band edges of a bulk crystal in our DFT code (12 atoms): 15 s on 16 vCPUs (AMD EPYC).", "HSE06 band edges of a bulk crystal in our DFT code (3 atoms): 20 s on 16 vCPUs (AMD EPYC).", "r²SCAN+rVV10 relaxation of a slab in our DFT code, 3 runs (90 to 186 atoms): 151 to 2,587 s each on 16 vCPUs (Intel Xeon).", "r²SCAN+rVV10 single point of a slab in our DFT code (186 atoms): 432 s on 60 vCPUs (Intel Xeon).", "r²SCAN+rVV10 single point of a slab in our DFT code, 2 runs (90 to 96 atoms): 195 to 345 s each on 16 vCPUs (Intel Xeon).", "HSE06 band edges of BiSe₂, at listed points and over the zone, in our DFT code (12 atoms): 23 s on 16 vCPUs (AMD EPYC).", "HSE06 band edges of BiSe₂ over the zone, without and with spin–orbit coupling, each started from r²SCAN, in our DFT code (12 atoms): 514 s on 16 vCPUs (Intel Xeon).", "HSE06 band edges of NdPdBi, at listed points and over the zone, in our DFT code (3 atoms): 12 s on 16 vCPUs (AMD EPYC).", "HSE06 band edges of NdPdBi over the zone, without and with spin–orbit coupling, each started from r²SCAN, in our DFT code (3 atoms): 45 s on 16 vCPUs (Intel Xeon)."]}